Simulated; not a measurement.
{"property": "binding of a point defect to a dislocation", "host": "W", "host_structure": "bcc", "dislocation": "1/2⟨111⟩ screw dislocation", "burgers_vector": "1/2⟨111⟩, 2.73 Å long", "line": "⟨111⟩", "defect": "V in place of W", "series": ["Substitutes for W, and its vacancy, at the 1/2⟨111⟩ screw dislocation in W, by defect", "V in place of W at the dislocations of W, by dislocation", "Substitutional V at the 1/2⟨111⟩ screw dislocation in bcc elements, by host"], "definition": "The defect's energy in the perfect crystal less that at its best place found at the core, each over the same cell without it, so that a positive value means attraction. The defect is defined by the atoms added and removed, and may take any shape.", "cell": "A periodic cell of 693 atoms, 8.2 Å long along the line, has two straight dislocations of opposite sign. Each lies 24 Å from the nearest other, and the cell was strained to cancel its mean normal stresses across the line, which leaves shear stresses of up to 0.2 GPa. One dislocation takes the defect.", "method": "Plane-wave PAW DFT in our DFT code, at 0 K, with no vibrations or spin–orbit coupling. Every run has a cutoff of 330 eV (the middle of its fade, and below the program's default for many elements), with our DFT code's larger frozen core for W, and Gaussian smearing of 0.25 eV. PBEsol relaxed the structures, at its own lattice. The values in r²SCAN and RPBE are single points on those, scaled to each one's own volume. Each supercell's energy follows our DFT code's search for lower electronic states, magnetic ones included. The reference is a perfect supercell of 216 atoms with the same length along the line. Forces are under 0.02 eV/Å, with the atoms over 11 Å across the line from the defect held, on a 1×1×2 k-mesh that is shifted by a quarter step. Half-shifted meshes of 2×2×8 and 3×3×8 in the two cells, run from the same moments with no new search, change PBEsol's binding by +0.02 eV, which is added to each method's value. They also decide between places within 0.08 eV.", "search": "At the core the learned potential PET-OMat made 22 relaxations, from unlike sites and from random leaps. DFT relaxed 5 structures: the lowest of those and some sites picked for their strain or bonding. The perfect crystal was searched likewise, with 1 in DFT.", "known_errors": "This kind of calculation narrowly missed its check against measurements. r²SCAN gave 9 of 13 bindings within a factor of 1.5 (median error 18%), while H in Al, N in Fe, O in Ta and Ag in Al were 36 to 70% too weak. Differences between like cases had 13 of 16 signs right, but a median error of 53%, where 50% was allowed. That covers only the hosts Al, Fe, Ni, Cu, Ag, Ta and W. In a test with embedded-atom potentials, this cell bound a vacancy 0% more strongly in W and 6% more strongly in Fe than a cell over twice as wide. In 5 DFT repeats, a line at least half as long again changed the binding by 0.015 eV (3%) on average. In 11 random cases, a search twice as wide and from another seed changed none by over 0.03 eV (3%). On nine bindings in Al, Cu, Mo and W, eight of them in smaller cells, r²SCAN in VASP differed by 0.012 eV (2%) on average, and by at most 0.035 eV (9%). On 27 in Al, Nb and Ta it differed by 0.029 eV (4%) on average, and most for Fe, whose moments differed too: by 0.12 eV (14%) in Ta, and by 0.23 eV in Nb, where our DFT code found no binding. In 58 tests of r²SCAN, PBEsol and RPBE on small cells, these settings gave forces within 0.5% of those at 600 eV with the default cores.", "binding_energy_eV": {"PBEsol": 0.04, "r²SCAN": 0.05, "RPBE": 0.04}, "agreement": "All find attraction. They span 0.01 eV, or 23% of their mean size.", "by_place": {"about": "PBEsol's binding at each unlike place that it relaxed, on the relaxations' mesh, plus the finer meshes' change of the best place's binding. So the other rows can be 0.1 eV off.", "columns": ["x from the core's middle (Å)", "y", "the clean site's volume (% over the crystal's)", "nearest atoms", "binding (eV)"], "rows": [[2.6, 1.5, 1.4, "12 W at 2.64–3.18 Å", 0.04], [1.3, -5.3, 0.2, "14 W at 2.65–3.28 Å", 0.02], [-14.2, -9.7, 0.1, "14 W at 2.70–3.16 Å", 0.01], [-12.9, -12.0, 0.1, "14 W at 2.71–3.15 Å", 0.01, "between the dislocations"], [0.0, 1.5, 3.4, "12 W at 2.63–3.21 Å", -0.03]]}, "structures_in_PBEsol": {"about": "Of the main states. Atoms are given in Å from the guest, with z along the line, and at the core y normal to {110}. The crystal's nearest neighbours are 2.73 Å apart. A Löwdin charge depends on its basis, and suits only a comparison of the two places.", "clean_core": {"atoms_unlike_the_crystal's_by_common_neighbour_analysis_in_2.73_ang_of_line": {"other": 3}}, "at_the_core": {"ang_from_the_core's_middle": 3.0, "clean_site's_Voronoi_volume_percent_over_the_crystal's": 1.4, "nearest_atoms": "12 W at 2.64–3.18 Å", "ang_off_its_site": 0.02, "host_atoms_that_moved_over_0.3_bonds": 0, "Lowdin_charge_e": 0.33, "moment_added_to_the_cell_muB": 0.0, "atoms": ["V 0.00 0.00 0.00", "W -2.60 0.00 -0.46", "W -1.30 -2.25 0.46", "W 2.52 -0.03 0.80", "W 1.23 2.20 -0.80", "W -0.02 -0.01 -2.72", "W -0.02 -0.01 2.72", "W 1.26 -2.27 -1.21", "W -1.34 2.23 1.22", "W 1.25 -2.27 1.51", "W -1.34 2.22 -1.51", "W 1.23 2.21 1.92", "W 2.53 -0.03 -1.92", "W -2.64 0.00 2.27", "W -1.32 -2.29 -2.27"]}, "in_the_perfect_crystal": {"nearest_atoms": "14 W at 2.71–3.14 Å", "ang_off_its_site": 0.0, "host_atoms_that_moved_over_0.3_bonds": 0, "Lowdin_charge_e": 0.33, "moment_added_to_the_cell_muB": 0.0, "atoms": ["V 0.00 0.00 0.00", "W -1.28 -2.21 0.90", "W -2.55 0.00 -0.91", "W 2.56 0.00 0.90", "W 1.28 -2.21 -0.91", "W -1.28 2.21 0.90", "W 1.28 2.21 -0.91", "W 0.00 0.00 2.72", "W 0.00 0.00 -2.72", "W 1.28 2.22 1.82", "W 1.28 -2.22 1.82", "W -2.57 0.00 1.82", "W -1.28 2.22 -1.82", "W -1.28 -2.22 -1.82", "W 2.57 0.00 -1.82"]}}, "run_times": ["PBEsol relaxation of the host alone in the dipole's cell, with a search for lower electronic states, in our DFT code (693 atoms): 180 s on one H200.", "a search of a defect's sites and shapes, with the learned potential PET-OMat, 2 runs (216 to 693 atoms): 49 to 51 s each on 16 vCPUs (AMD EPYC).", "PBEsol relaxation of the defect in the dipole's cell, with a search for lower electronic states, in our DFT code, 5 runs (693 atoms): 181 to 187 s each on one H100.", "PBEsol single point of the host alone in the dipole's cell, on a finer mesh, in our DFT code (693 atoms): 131 s on one H100.", "PBEsol single point of the defect in the dipole's cell, on a finer mesh, in our DFT code, 3 runs (693 atoms): 218 to 253 s each on one H100.", "r²SCAN single point of the defect in the dipole's cell, with a search for lower electronic states, in our DFT code (693 atoms): 288 s on one H100.", "r²SCAN single point of the host alone in the dipole's cell, with a search for lower electronic states, in our DFT code (693 atoms): 254 s on one H200.", "RPBE single point of the defect in the dipole's cell, with a search for lower electronic states, in our DFT code (693 atoms): 160 s on one H100.", "RPBE single point of the host alone in the dipole's cell, with a search for lower electronic states, in our DFT code (693 atoms): 140 s on one H200.", "PBEsol relaxation of the host alone in the perfect supercell, with a search for lower electronic states, in our DFT code (216 atoms): 1,036 s on 8 vCPUs (AMD EPYC).", "PBEsol relaxation of the defect in the perfect supercell, with a search for lower electronic states, in our DFT code (216 atoms): 23 s on one H100.", "PBEsol single point of the host alone in the perfect supercell, on a finer mesh, in our DFT code (216 atoms): 25 s on one H200.", "PBEsol single point of the defect in the perfect supercell, on a finer mesh, in our DFT code (216 atoms): 26 s on one H100.", "r²SCAN single point of the defect in the perfect supercell, with a search for lower electronic states, in our DFT code (216 atoms): 30 s on one H100.", "r²SCAN single point of the host alone in the perfect supercell, with a search for lower electronic states, in our DFT code (216 atoms): 1,299 s on 8 vCPUs (AMD EPYC).", "RPBE single point of the defect in the perfect supercell, with a search for lower electronic states, in our DFT code (216 atoms): 20 s on one H100.", "RPBE single point of the host alone in the perfect supercell, with a search for lower electronic states, in our DFT code (216 atoms): 767 s on 8 vCPUs (AMD EPYC)."]}